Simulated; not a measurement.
{"material": "Pa-3 PtP₂(100) on F-43m SiGe(110)", "family": "junctions of semiconductors and insulators", "design": {"substrate": "SiGe", "film": "PtP2", "fit": 1}, "method": "One abrupt interface between two stoichiometric slabs in vacuum, at 0 K, with the film strained to the substrate. Indices are on the axes of each space group's standard setting. Each crystal was relaxed beforehand in r²SCAN+rVV10 in VASP. The learned potential PET-MAD ranked its faces and endings, and with D3 chose the arrangement, and but for magnetic metals and some other magnets set the film's thinning and inner displacements and each slab's far face, which DFT holds as they are. r²SCAN+rVV10 in our DFT code (PAW, 480 eV, dipole correction) relaxed up to 6 Å on each side of the interface, and the same atoms of each slab alone, for up to three pairs of endings. The values are those of the pair with the highest work of separation less the cost of its two cuts, which is the potential's less what the bare slabs gain in DFT. Band edges are those of the unstrained bulk crystals in HSE06, plus any spin–orbit shift from r²SCAN in VASP, lined up by the atoms' potentials in each slab's middle, and followed to the interface along any field there.", "check_against_measurements": {"summary": "The valence offsets were compared with published measurements on 103 pairs, whatever face was measured, and the conduction offsets on 40, many of them derived from measured gaps. They were 0.91 and 0.93 eV off (root mean square). Half of the valence offsets were within 0.38 eV, but 19 missed by over 1 eV, and the worst by 3.9 eV. Sorted afterwards, those with a face that is said to be made neutral by a partly filled plane, or with a warning of a field, did no better than predicting no change, and those with a gap of over 6 eV were about 1.2 eV off. The work and the dipole are unchecked. About a fifth of the library was added after this comparison: most of its magnets, ordered alloys and semimetals, every crystal of over 24 atoms, and those with Pr, Nd or a noble gas.", "properties": {"valence offset": {"bar": "missed, with a mean error in a change of 0.92 eV, against a bar of 0.35 and 1.76 for predicting no change", "least_change_taken_as_resolved": "0.95 eV"}, "conduction offset": {"bar": "missed, with a mean error in a change of 0.70 eV, against a bar of 0.35 and 1.42 for predicting no change", "least_change_taken_as_resolved": "0.95 eV"}}}, "known_limit": "Our DFT code often warns that a k-mesh, which is shifted off Γ, lacks the crystal's symmetry. For 107 bulk crystals with that warning, the HSE06 gaps were within 0.1 eV of VASP's. Its effect on the slabs is untested.", "warnings": ["Nothing tests how far the two crystals would react in time, or whether this interface could be grown. Other faces, endings or oxygen contents can give very different values."], "caution": "Some of these results are doubtful; see the notes after them.", "substrate": {"formula": "SiGe", "space_group": "F-43m", "lattice_lengths_A": [5.53, 5.53, 5.53], "face": "(110)", "cells_in_the_ending": 1, "outer_planes_before_relaxing": "SiGe, SiGe at 2.0 Å", "on_the_relaxed_bare_face": "each element's outermost atom lies at a depth of 0.0 Å for Ge and 0.8 Å for Si", "hse06_gap_eV": 1.01, "r2scan_rvv10_gap_without_spin_orbit_coupling_eV": 0.72, "spin_orbit_coupling_included": true, "bare_ionisation_energy_eV": 5.11, "bare_electron_affinity_eV": 4.1}, "film": {"formula": "PtP2", "space_group": "Pa-3", "lattice_lengths_A": [5.713, 5.713, 5.713], "face": "(100)", "cells_in_the_ending": 1, "outer_planes_before_relaxing": "P₂, Pt₂ at 0.6 Å, P₂ at 1.3 Å, P₂ at 2.9 Å", "on_the_relaxed_bare_face": "each element's outermost atom lies at a depth of 0.0 Å for P and 0.8 Å for Pt", "note": "The lattice lengths are the unstrained crystal's, and the bare levels the strained film's.", "hse06_gap_eV": 1.76, "r2scan_rvv10_gap_without_spin_orbit_coupling_eV": 1.41, "spin_orbit_coupling_included": true, "bare_ionisation_energy_eV": 6.19, "bare_electron_affinity_eV": 4.43}, "fit": "2 cells of PtP₂(100) on 3 of SiGe(110), with [010] along [001], in 64.9 Å² and 174 atoms; the film is strained by +2.7% and −3.2% in the plane and +0.3% along its normal", "values": {"valence_offset_eV": -0.58, "conduction_offset_eV": 0.17, "work_of_separation_J_per_m2": 2.44, "shortest_distance_across_A": 2.31, "interface_dipole_eV": 0.5, "alignment": "straddling (type I), with the lower conduction edge in SiGe and the higher valence edge in SiGe"}, "standard_errors": {}, "definitions": {"valence_offset_eV": "The film's valence edge less the substrate's.", "conduction_offset_eV": "The film's conduction edge less the substrate's.", "work_of_separation_J_per_m2": "The energy to part the interface into two relaxed slabs, with the film still strained.", "shortest_distance_across_A": "The shortest distance between an atom of the substrate and one of the film.", "interface_dipole_eV": "How far joining raises the film's levels against the substrate's, from where a common vacuum level puts them."}, "search": ["the learned potential PET-MAD, with D3's dispersion, relaxed 32 placings, and has a work of separation of 2.44 J/m² for this one", "SiGe ends, before relaxing and in one cell of its face, in SiGe, SiGe at 2.0 Å", "PtP₂ ends, before relaxing and in one cell of its face, in P₂, Pt₂ at 0.6 Å, P₂ at 1.3 Å, P₂ at 2.9 Å", "the far face of SiGe, away from the interface, is capped with hydrogen, which the count of atoms includes"], "other_endings": [], "bonding": "shortest distance across 2.31 Å (P–Si, the film's atom first); contacts within 1.17 times their covalent radii and 0.7 Å of both atoms' shortest: P–Si 1.5 per nm² at 2.31 Å, P–Ge 3.1 per nm² at 2.36–2.48 Å, Pt–Si 3.1 per nm² at 2.45–2.59 Å, Pt–Ge 1.5 per nm² at 2.51 Å", "structure": {"cell_A": [[0.0, 5.53, 0.0], [-11.732, 0.0, 0.0], [0.0, 0.0, 60.48]], "symbols": "Ge Si Ge Si Ge Si Ge Si Ge Si Ge Si Ge Si Ge Si Ge Si Ge Si Ge Si Ge Si H H Ge Si Ge Si Ge Si Ge Si Ge Si Ge Si Ge Si Ge Si Ge Si Ge Si Ge Si Ge Si H H Ge Si Ge Si Ge Si Ge Si Ge Si Ge Si Ge Si Ge Si Ge Si Ge Si Ge Si Ge Si H H P P Pt Pt P P P P Pt Pt P P P P Pt Pt P P P P Pt Pt P P P P Pt Pt P P P P Pt Pt P P P P Pt Pt P P P P Pt Pt P P P P Pt Pt P P P P Pt Pt P P P P Pt Pt P P P P Pt Pt P P P P Pt Pt P P P P Pt Pt P P P P Pt Pt P P P P Pt Pt P P", "substrate_atoms": 78, "positions_from_the_learned_potential_A": [[-5.86, 2.75, 8.62], [-3.9, 1.4, 8.61], [-7.81, 0.0, 10.54], [-5.86, 4.15, 10.54], [-5.86, 2.77, 12.5], [-7.82, 1.38, 12.5], [-7.82, 0.0, 14.45], [-5.87, 4.15, 14.45], [-5.87, 2.77, 16.41], [-7.82, 1.38, 16.41], [-7.82, 5.53, 18.36], [-5.87, 4.15, 18.36], [-5.87, 2.77, 20.32], [-7.82, 1.38, 20.32], [-7.82, 0.0, 22.27], [-5.87, 4.15, 22.27], [-5.87, 2.77, 24.23], [-7.82, 1.38, 24.23], [-7.83, 0.0, 26.17], [-5.88, 4.17, 26.16], [-5.85, 2.86, 28.14], [-7.79, 1.44, 28.09], [-7.93, 5.5, 29.93], [-5.8, 4.3, 30.11], [-5.86, 3.64, 7.37], [-3.9, 0.52, 7.4], [-1.95, 2.75, 8.62], [-11.72, 1.4, 8.61], [-3.9, 0.0, 10.54], [-1.95, 4.15, 10.54], [-1.95, 2.77, 12.5], [-3.91, 1.38, 12.5], [-3.91, 0.0, 14.45], [-1.96, 4.15, 14.45], [-1.96, 2.77, 16.41], [-3.91, 1.38, 16.41], [-3.91, 5.53, 18.36], [-1.96, 4.15, 18.36], [-1.96, 2.77, 20.32], [-3.91, 1.38, 20.32], [-3.91, 0.0, 22.27], [-1.96, 4.15, 22.27], [-1.96, 2.77, 24.23], [-3.91, 1.38, 24.23], [-3.91, 5.51, 26.15], [-1.94, 4.14, 26.21], [-1.94, 2.71, 28.15], [-3.93, 1.46, 28.02], [-3.73, 0.1, 29.91], [-2.08, 3.97, 30.17], [-1.95, 3.64, 7.37], [-11.72, 0.52, 7.4], [-9.77, 2.75, 8.62], [-7.81, 1.4, 8.61], [-11.72, 0.0, 10.54], [-9.77, 4.15, 10.54], [-9.77, 2.77, 12.5], [-11.73, 1.38, 12.5], [0.0, 0.0, 14.45], [-9.78, 4.15, 14.45], [-9.78, 2.77, 16.41], [0.0, 1.38, 16.41], [0.0, 5.53, 18.36], [-9.78, 4.15, 18.36], [-9.78, 2.77, 20.32], [0.0, 1.38, 20.32], [0.0, 0.0, 22.27], [-9.78, 4.15, 22.27], [-9.78, 2.77, 24.23], [0.0, 1.38, 24.23], [-11.73, 0.0, 26.2], [-9.79, 4.12, 26.23], [-9.81, 2.69, 28.18], [-0.03, 1.29, 28.22], [-0.06, 5.32, 30.11], [-9.81, 3.96, 30.2], [-9.77, 3.64, 7.37], [-7.81, 0.52, 7.4], [-2.39, 4.01, 53.11], [-5.32, 5.49, 53.11], [-3.16, 0.56, 52.41], [-6.1, 3.4, 52.41], [-3.81, 2.78, 51.98], [-0.87, 1.19, 51.98], [-0.91, 3.96, 50.26], [-3.84, 0.01, 50.26], [-6.1, 0.6, 49.65], [-3.17, 3.36, 49.65], [-5.43, 2.77, 49.03], [-2.5, 1.2, 49.03], [-2.5, 3.95, 47.43], [-5.44, 0.01, 47.43], [-3.16, 0.6, 46.8], [-6.09, 3.36, 46.8], [-3.82, 2.77, 46.16], [-0.88, 1.19, 46.16], [-0.88, 3.95, 44.56], [-3.82, 0.01, 44.56], [-6.09, 0.6, 43.93], [-3.16, 3.36, 43.93], [-5.44, 2.77, 43.3], [-2.5, 1.19, 43.3], [-2.5, 3.95, 41.7], [-5.44, 0.01, 41.7], [-3.16, 0.6, 41.07], [-6.09, 3.36, 41.07], [-3.82, 2.77, 40.43], [-0.88, 1.19, 40.43], [-0.88, 3.95, 38.83], [-3.82, 0.01, 38.83], [-6.09, 0.6, 38.2], [-3.16, 3.36, 38.2], [-5.44, 2.77, 37.57], [-2.5, 1.19, 37.57], [-2.5, 3.95, 35.97], [-5.42, 0.0, 35.99], [-3.16, 0.6, 35.35], [-6.1, 3.37, 35.34], [-3.81, 2.78, 34.7], [-0.89, 1.19, 34.71], [-0.86, 3.93, 33.06], [-3.83, 5.53, 33.12], [-6.11, 0.66, 32.58], [-3.11, 3.36, 32.42], [-5.41, 2.86, 31.85], [-2.58, 1.17, 31.82], [-8.25, 4.01, 53.11], [-11.19, 5.49, 53.11], [-9.03, 0.56, 52.41], [-0.23, 3.4, 52.41], [-9.67, 2.78, 51.98], [-6.74, 1.19, 51.98], [-6.77, 3.96, 50.26], [-9.7, 0.01, 50.26], [-0.24, 0.6, 49.65], [-9.04, 3.36, 49.65], [-11.3, 2.77, 49.03], [-8.36, 1.2, 49.03], [-8.37, 3.95, 47.43], [-11.3, 0.01, 47.43], [-9.03, 0.6, 46.8], [-0.23, 3.36, 46.8], [-9.68, 2.77, 46.16], [-6.75, 1.19, 46.16], [-6.75, 3.95, 44.56], [-9.69, 0.01, 44.56], [-0.23, 0.6, 43.93], [-9.03, 3.36, 43.93], [-11.3, 2.77, 43.3], [-8.37, 1.19, 43.3], [-8.37, 3.95, 41.7], [-11.3, 0.01, 41.7], [-9.03, 0.6, 41.07], [-0.23, 3.36, 41.07], [-9.68, 2.77, 40.43], [-6.75, 1.19, 40.43], [-6.75, 3.95, 38.83], [-9.69, 0.01, 38.83], [-0.23, 0.6, 38.2], [-9.03, 3.36, 38.2], [-11.3, 2.77, 37.57], [-8.37, 1.19, 37.57], [-8.37, 3.95, 35.98], [-11.31, 0.01, 35.97], [-9.04, 0.59, 35.34], [-0.23, 3.36, 35.34], [-9.69, 2.77, 34.74], [-6.77, 1.2, 34.78], [-6.77, 4.0, 33.12], [-9.72, 5.53, 33.07], [-0.27, 0.59, 32.46], [-9.09, 3.34, 32.48], [-11.29, 2.71, 31.8], [-8.29, 1.21, 31.91]], "relaxed_positions_A": [[-5.86, 2.75, 8.62], [-3.9, 1.4, 8.61], [-7.81, 0.0, 10.54], [-5.86, 4.15, 10.54], [-5.86, 2.77, 12.5], [-7.82, 1.38, 12.5], [-7.82, 0.0, 14.45], [-5.87, 4.15, 14.45], [-5.87, 2.77, 16.41], [-7.82, 1.38, 16.41], [-7.82, 5.53, 18.36], [-5.87, 4.15, 18.36], [-5.87, 2.77, 20.32], [-7.82, 1.38, 20.32], [-7.82, 0.0, 22.27], [-5.87, 4.15, 22.27], [-5.87, 2.77, 24.23], [-7.82, 1.38, 24.23], [-7.82, 0.01, 26.18], [-5.86, 4.19, 26.14], [-5.84, 2.89, 28.12], [-7.77, 1.47, 28.08], [-7.92, 5.53, 29.93], [-5.77, 4.31, 30.1], [-5.86, 3.64, 7.37], [-3.9, 0.52, 7.4], [-1.95, 2.75, 8.62], [-11.72, 1.4, 8.61], [-3.9, 0.0, 10.54], [-1.95, 4.15, 10.54], [-1.95, 2.77, 12.5], [-3.91, 1.38, 12.5], [-3.91, 0.0, 14.45], [-1.96, 4.15, 14.45], [-1.96, 2.77, 16.41], [-3.91, 1.38, 16.41], [-3.91, 5.53, 18.36], [-1.96, 4.15, 18.36], [-1.96, 2.77, 20.32], [-3.91, 1.38, 20.32], [-3.91, 0.0, 22.27], [-1.96, 4.15, 22.27], [-1.96, 2.77, 24.23], [-3.91, 1.38, 24.23], [-3.9, 5.52, 26.15], [-1.93, 4.14, 26.21], [-1.92, 2.71, 28.14], [-3.91, 1.46, 28.03], [-3.69, 0.07, 29.9], [-2.05, 3.94, 30.16], [-1.95, 3.64, 7.37], [-11.72, 0.52, 7.4], [-9.77, 2.75, 8.62], [-7.81, 1.4, 8.61], [-11.72, 0.0, 10.54], [-9.77, 4.15, 10.54], [-9.77, 2.77, 12.5], [-11.73, 1.38, 12.5], [0.0, 0.0, 14.45], [-9.78, 4.15, 14.45], [-9.78, 2.77, 16.41], [0.0, 1.38, 16.41], [0.0, 5.53, 18.36], [-9.78, 4.15, 18.36], [-9.78, 2.77, 20.32], [0.0, 1.38, 20.32], [0.0, 0.0, 22.27], [-9.78, 4.15, 22.27], [-9.78, 2.77, 24.23], [0.0, 1.38, 24.23], [-11.72, 0.0, 26.2], [-9.78, 4.13, 26.22], [-9.79, 2.71, 28.18], [0.0, 1.29, 28.22], [-0.04, 5.29, 30.11], [-9.76, 3.97, 30.2], [-9.77, 3.64, 7.37], [-7.81, 0.52, 7.4], [-2.42, 3.97, 53.12], [-5.35, 5.45, 53.12], [-3.2, 0.52, 52.42], [-6.13, 3.36, 52.42], [-3.84, 2.74, 51.99], [-0.91, 1.15, 51.99], [-0.94, 3.92, 50.27], [-3.87, -0.03, 50.27], [-6.14, 0.56, 49.66], [-3.2, 3.32, 49.66], [-5.46, 2.73, 49.04], [-2.53, 1.16, 49.04], [-2.54, 3.91, 47.44], [-5.47, -0.03, 47.44], [-3.19, 0.56, 46.81], [-6.13, 3.32, 46.81], [-3.85, 2.73, 46.17], [-0.92, 1.14, 46.17], [-0.92, 3.91, 44.57], [-3.85, -0.03, 44.57], [-6.13, 0.56, 43.94], [-3.19, 3.32, 43.94], [-5.47, 2.73, 43.31], [-2.54, 1.15, 43.31], [-2.54, 3.91, 41.71], [-5.47, -0.03, 41.71], [-3.19, 0.56, 41.07], [-6.13, 3.32, 41.07], [-3.85, 2.73, 40.44], [-0.92, 1.14, 40.44], [-0.92, 3.91, 38.84], [-3.85, -0.03, 38.84], [-6.13, 0.56, 38.21], [-3.19, 3.32, 38.21], [-5.47, 2.73, 37.57], [-2.54, 1.15, 37.58], [-2.53, 3.91, 35.97], [-5.45, -0.04, 35.98], [-3.19, 0.56, 35.36], [-6.13, 3.32, 35.35], [-3.85, 2.73, 34.7], [-0.94, 1.16, 34.71], [-0.87, 3.89, 33.07], [-3.84, 5.51, 33.11], [-6.15, 0.62, 32.58], [-3.12, 3.33, 32.44], [-5.4, 2.85, 31.85], [-2.58, 1.16, 31.83], [-8.29, 3.97, 53.12], [-11.22, 5.45, 53.12], [-9.06, 0.52, 52.42], [-0.26, 3.36, 52.42], [-9.71, 2.74, 51.99], [-6.78, 1.15, 51.99], [-6.81, 3.92, 50.27], [-9.74, -0.03, 50.27], [-0.27, 0.56, 49.66], [-9.07, 3.32, 49.66], [-11.33, 2.73, 49.04], [-8.4, 1.16, 49.04], [-8.4, 3.91, 47.44], [-11.34, -0.03, 47.44], [-9.06, 0.56, 46.81], [-0.26, 3.32, 46.81], [-9.72, 2.73, 46.17], [-6.78, 1.14, 46.17], [-6.78, 3.91, 44.57], [-9.72, -0.03, 44.57], [-0.26, 0.56, 43.94], [-9.06, 3.32, 43.94], [-11.34, 2.73, 43.31], [-8.4, 1.15, 43.31], [-8.4, 3.91, 41.71], [-11.34, -0.03, 41.71], [-9.06, 0.56, 41.07], [-0.26, 3.32, 41.07], [-9.72, 2.73, 40.44], [-6.78, 1.14, 40.44], [-6.78, 3.91, 38.84], [-9.72, -0.03, 38.84], [-0.26, 0.56, 38.21], [-9.06, 3.32, 38.21], [-11.34, 2.73, 37.57], [-8.4, 1.15, 37.58], [-8.41, 3.91, 35.98], [-11.34, -0.03, 35.97], [-9.08, 0.55, 35.34], [-0.26, 3.32, 35.35], [-9.73, 2.73, 34.73], [-6.81, 1.15, 34.76], [-6.8, 3.96, 33.12], [-9.76, 5.5, 33.07], [-0.3, 0.56, 32.47], [-9.13, 3.32, 32.47], [-11.34, 2.69, 31.77], [-8.33, 1.2, 31.92]], "largest_force_eV_per_A": 0.026}, "notes_on_the_results": {"warnings": ["Alone, the slab of SiGe has states deep in its gap, as a face that isn't fully reconstructed does. Its bare levels, the dipole and the work may therefore be far from a real surface's, and so may the line-up where the crystals hardly bond.", "Alone, the slab of PtP₂ has states deep in its gap, as a face that isn't fully reconstructed does. Its bare levels, the dipole and the work may therefore be far from a real surface's, and so may the line-up where the crystals hardly bond."]}, "run_times": ["structure search with the learned potential PET-MAD and D3 (174 atoms): 303 s on 16 vCPUs (AMD EPYC).", "r²SCAN+rVV10 potentials and edges of a bulk crystal in our DFT code, 2 runs (2 to 12 atoms): 3 to 4 s each on 16 vCPUs (AMD EPYC).", "HSE06 band edges of a bulk crystal in our DFT code, 2 runs (2 to 12 atoms): 4 to 7 s each on 16 vCPUs (AMD EPYC).", "r²SCAN+rVV10 relaxation of a slab in our DFT code, 3 runs (78 to 174 atoms): 177 to 778 s each on 16 vCPUs (Intel Xeon).", "r²SCAN+rVV10 single point of a slab in our DFT code, 3 runs (78 to 174 atoms): 44 to 287 s each on 16 vCPUs (Intel Xeon)."]}